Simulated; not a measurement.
{"material": "C2/m Ni₃Sn₄(001) on P4₂/nmc HfO₂(100)", "family": "metals on semiconductors and insulators", "design": {"substrate": "HfO2 P4_2/nmc", "film": "Ni3Sn4", "fit": 1}, "method": "One abrupt interface between two stoichiometric slabs in vacuum, at 0 K, with the film strained to the substrate. Each crystal was relaxed beforehand in r²SCAN+rVV10 in VASP. The learned potential PET-MAD ranked its faces and endings, and with D3 chose the arrangement, and but for a ferromagnet set the film's thinning and inner displacements and each slab's far face, which DFT holds as they are. r²SCAN+rVV10 in our DFT code (PAW, 480 eV, dipole correction) relaxed up to 6 Å on each side of the interface, and the same atoms of each slab alone, for up to three pairs of endings. The values are those of the pair with the highest work of separation less what its two cuts cost in the potential. Band edges are those of the unstrained bulk crystals in HSE06, plus any spin–orbit shift from r²SCAN in VASP, lined up by the atoms' potentials in each slab's middle, and followed to the interface along any field there.", "check_against_measurements": {"summary": "The barriers were compared with published measurements on 249 pairs, whatever face was measured and with a pair's two barriers related by its measured gap, and were 0.45 eV off for electrons and 0.53 for holes (root mean square), with the largest misses on wide gaps. Their differences between two substrates under one metal beat predicting none, though for electrons only narrowly without the gaps of over 5 eV, but those between two metals on one substrate didn't: they were 0.44 eV off against 0.38, though 70% of those measured at 0.2 eV or more had the right sign. The works were compared with those of 62 pairs, mostly from liquid drops on ceramics or glass and then raised by 28% (the median by which the solid metals' calculated surface energies exceed their liquids' measured surface tensions), and were 0.76 J/m² too high on average, most of all on nitrides, SiC and diamond, and their differences were worse than predicting none (1.04 against 0.54 J/m²). The dipole is unchecked. Where two metals' barriers were calculated to differ by 0.65 eV or more, the measured difference was typically a third of that, so a ranking of metals is the calculation's, and may not hold in real contacts. The 25 electron barriers that were calculated at 0.6 eV or less, with 1.5 eV or more for holes, were 0.5 eV too low on average. About a fifth of the library was added after this comparison: most of its magnets, ordered alloys and semimetals, every crystal of over 24 atoms, and those with Pr, Nd or a noble gas. Eleven electron barriers with those metals, seven of them Cr's, were then 0.77 eV off, or 0.43 without Cr on BN, which was 2.2 eV too low. Three more were stopped unfinished.", "properties": {"electron barrier": {"bar": "missed, with an error in a change of substrate of 0.63 eV, against a bar of 0.40 and 1.31 for predicting no change", "least_change_taken_as_resolved": "0.65 eV"}, "hole barrier": {"bar": "missed, with an error in a change of substrate of 0.80 eV, against a bar of 0.40 and 1.71 for predicting no change", "least_change_taken_as_resolved": "0.8 eV"}}, "failed": {"a barrier's change between two metals on one substrate": "an error of 0.44 eV, against a bar of 0.40 and 0.38 for predicting no change", "work of separation": "an error in a change of 1.04 J/m², against a bar of 0.45 and 0.54 for predicting no change"}}, "known_limit": "Against measurements of liquid metals on crystals with a gap, this method's works of separation did worse than predicting no change. They are those of ideal, clean faces, and can be many times the measured ones, above all on diamond, SiC and nitrides.", "warnings": ["Nothing tests whether the two crystals would react, or whether this interface could be grown. Other faces, endings or oxygen contents can give very different values."], "substrate": {"formula": "HfO2", "space_group": "P4_2/nmc", "lattice_lengths_A": [3.564, 3.564, 5.152], "face": "(100)", "cells_in_the_ending": 1, "outer_planes_before_relaxing": "HfO₂, HfO₂ at 1.8 Å", "hse06_gap_eV": 6.3, "spin_orbit_coupling_included": true, "bare_ionisation_energy_eV": 7.18, "bare_electron_affinity_eV": 0.88}, "film": {"formula": "Ni3Sn4", "space_group": "C2/m", "lattice_lengths_A": [12.135, 4.041, 5.201], "face": "(001)", "cells_in_the_ending": 1, "outer_planes_before_relaxing": "NiSn, Sn at 0.7 Å, Ni at 1.7 Å, Sn at 2.6 Å", "bare_work_function_eV": 4.42}, "fit": "3 cells of Ni₃Sn₄(001) on 4 of HfO₂(100), with [1-10] along [011], in 73.5 Å² and 195 atoms; the film is strained by +3.5% and −3.5% in the plane and +0.0% along its normal", "values": {"electron_barrier_eV": 2.58, "hole_barrier_eV": 3.72, "work_of_separation_J_per_m2": 0.93, "shortest_distance_across_A": 2.03, "interface_dipole_eV": 0.96}, "standard_errors": {}, "definitions": {"electron_barrier_eV": "The substrate's conduction edge less the Fermi level.", "hole_barrier_eV": "The Fermi level less the substrate's valence edge.", "work_of_separation_J_per_m2": "The energy to part the interface into two relaxed slabs, with the film still strained.", "shortest_distance_across_A": "The shortest distance between an atom of the substrate and one of the film.", "interface_dipole_eV": "How far joining raises the film's levels against the substrate's, from where a common vacuum level puts them."}, "search": ["the learned potential PET-MAD, with D3's dispersion, relaxed 32 placings, and has a work of separation of 0.99 J/m² for this one", "HfO₂ ends, before relaxing and in one cell of its face, in HfO₂, HfO₂ at 1.8 Å", "Ni₃Sn₄ ends, before relaxing and in one cell of its face, in NiSn, Sn at 0.7 Å, Ni at 1.7 Å, Sn at 2.6 Å"], "other_endings": [], "bonding": "shortest distance across 2.03 Å (Ni–O, the film's atom first); contacts within 1.17 times their covalent radii and 0.7 Å of both atoms' shortest: Ni–O 2.7 per nm² at 2.03–2.12 Å, Sn–O 2.7 per nm² at 2.15–2.27 Å, Ni–Hf 1.4 per nm² at 2.62 Å, Sn–Hf 4.1 per nm² at 2.95–3.51 Å", "structure": {"cell_A": [[3.564, 5.152, 0.0], [-10.693, 5.152, 0.0], [0.0, 0.0, 48.0]], "symbols": "Hf O O Hf O O Hf O O Hf O O Hf O O Hf O O Hf O O Hf O O Hf O O Hf O O Hf O O Hf O O Hf O O Hf O O Hf O O Hf O O Hf O O Hf O O Hf O O Hf O O Hf O O Hf O O Hf O O Hf O O Hf O O Hf O O Hf O O Hf O O Hf O O Hf O O Hf O O Hf O O Hf O O Hf O O Hf O O Hf O O Hf O O Hf O O Hf O O Hf O O Hf O O Hf O O Hf O O Hf O O Ni Sn Sn Ni Sn Sn Ni Ni Sn Sn Ni Sn Sn Ni Ni Sn Sn Ni Sn Sn Ni Ni Sn Sn Ni Sn Sn Ni Ni Sn Sn Ni Sn Sn Ni Ni Sn Sn Ni Sn Sn Ni Ni Sn Sn Ni Sn Sn Ni Ni Sn Sn Ni Sn Sn Ni Ni Sn Sn Ni Sn Sn Ni", "substrate_atoms": 132, "positions_from_the_learned_potential_A": [[-7.13, 7.2, 7.65], [-5.35, 6.06, 7.31], [-5.35, 8.49, 7.37], [-5.35, 4.68, 8.91], [-7.13, 5.85, 9.16], [-7.13, 8.47, 9.21], [-7.13, 7.67, 11.14], [-5.35, 6.72, 11.13], [-5.35, 9.29, 10.97], [-5.35, 5.15, 12.81], [-7.13, 6.19, 12.81], [-7.13, 8.77, 12.81], [-7.13, 7.73, 14.6], [-5.35, 6.69, 14.6], [-5.35, 9.27, 14.6], [-5.35, 5.15, 16.38], [-7.13, 6.19, 16.38], [-7.13, 8.77, 16.38], [-7.13, 7.73, 18.16], [-5.35, 6.69, 18.16], [-5.35, 9.27, 18.16], [-5.35, 5.15, 19.94], [-7.13, 6.19, 19.94], [-7.13, 8.77, 19.94], [-7.12, 7.7, 21.65], [-5.34, 6.69, 21.72], [-5.38, 9.29, 21.74], [-5.34, 4.94, 23.61], [-7.06, 6.08, 23.58], [-7.12, 8.66, 23.49], [-7.06, 7.53, 25.15], [-5.33, 6.35, 25.48], [-5.25, 8.94, 25.38], [-3.56, 7.2, 7.65], [-1.78, 6.06, 7.31], [-5.35, 3.34, 7.37], [-1.78, 4.68, 8.91], [-3.56, 5.85, 9.16], [-3.57, 8.47, 9.21], [-3.56, 7.67, 11.14], [-1.78, 6.72, 11.13], [-5.35, 4.14, 10.97], [-1.78, 5.15, 12.81], [-3.56, 6.19, 12.81], [-7.13, 3.61, 12.81], [-3.56, 7.73, 14.6], [-1.78, 6.69, 14.6], [-5.35, 4.11, 14.6], [-1.78, 5.15, 16.38], [-3.56, 6.19, 16.38], [-7.13, 3.61, 16.38], [-3.56, 7.73, 18.16], [-1.78, 6.69, 18.16], [-5.35, 4.11, 18.16], [-1.78, 5.15, 19.94], [-3.56, 6.19, 19.94], [-7.13, 3.61, 19.94], [-3.58, 7.71, 21.64], [-1.82, 6.7, 21.65], [-5.39, 4.12, 21.73], [-1.83, 4.93, 23.68], [-3.56, 6.1, 23.62], [-7.18, 3.55, 23.47], [-3.53, 7.57, 25.15], [-1.83, 6.28, 25.52], [-5.36, 3.66, 25.22], [-0.0, 2.05, 7.65], [-8.91, 6.06, 7.31], [1.78, 3.34, 7.37], [-8.91, 4.68, 8.91], [0.0, 0.69, 9.16], [-0.0, 3.31, 9.21], [0.0, 2.52, 11.14], [-8.91, 6.72, 11.13], [1.78, 4.14, 10.97], [-8.91, 5.15, 12.81], [0.0, 1.04, 12.81], [0.0, 3.61, 12.81], [0.0, 2.58, 14.6], [-8.91, 6.69, 14.6], [1.78, 4.11, 14.6], [-8.91, 5.15, 16.38], [0.0, 1.04, 16.38], [0.0, 3.61, 16.38], [0.0, 2.58, 18.16], [-8.91, 6.69, 18.16], [1.78, 4.11, 18.16], [-8.91, 5.15, 19.94], [0.0, 1.04, 19.94], [0.0, 3.61, 19.94], [0.01, 2.57, 21.7], [-8.9, 6.68, 21.81], [1.76, 4.13, 21.75], [-8.89, 5.06, 23.64], [-0.06, 0.89, 23.58], [0.2, 3.48, 23.69], [-0.24, 2.2, 25.23], [-8.91, 6.61, 25.18], [2.42, 3.99, 25.65], [-3.56, 2.05, 7.65], [-1.78, 0.91, 7.31], [-1.78, 3.34, 7.37], [1.78, 4.68, 8.91], [0.0, 5.85, 9.16], [-3.57, 3.31, 9.21], [-3.56, 2.52, 11.14], [-1.78, 1.57, 11.13], [-1.78, 4.14, 10.97], [1.78, 5.15, 12.81], [-0.0, 6.19, 12.81], [-3.56, 3.61, 12.81], [-3.56, 2.58, 14.6], [-1.78, 1.54, 14.6], [-1.78, 4.11, 14.6], [1.78, 5.15, 16.38], [-0.0, 6.19, 16.38], [-3.56, 3.61, 16.38], [-3.56, 2.58, 18.16], [-1.78, 1.54, 18.16], [-1.78, 4.11, 18.16], [1.78, 5.15, 19.94], [-0.0, 6.19, 19.94], [-3.56, 3.61, 19.94], [-3.59, 2.48, 21.63], [-1.78, 1.57, 21.7], [-1.65, 4.13, 21.79], [1.79, 4.88, 23.73], [-0.1, 6.06, 23.48], [-3.6, 3.54, 23.41], [-3.67, 2.33, 25.03], [-1.97, 1.14, 25.25], [-1.85, 3.61, 25.19], [-6.18, 8.28, 40.59], [-9.63, 5.76, 40.69], [-6.23, 5.68, 40.24], [-8.06, 4.33, 39.16], [-6.38, 8.1, 38.14], [-8.94, 6.28, 37.65], [-6.42, 5.51, 37.46], [-7.32, 7.44, 35.83], [-7.16, 10.11, 35.7], [-7.35, 4.85, 35.11], [-5.62, 8.64, 34.15], [-7.46, 7.28, 33.19], [-10.02, 5.46, 32.6], [-7.49, 4.7, 32.46], [-8.37, 6.59, 30.8], [-5.88, 5.89, 30.68], [-4.91, 9.19, 30.03], [-6.77, 7.81, 28.94], [-8.63, 6.42, 28.03], [3.06, 4.7, 27.55], [-5.08, 8.99, 27.4], [-1.42, 1.41, 40.59], [-1.32, 4.04, 40.69], [2.08, 3.97, 40.24], [0.26, 2.61, 39.16], [-1.63, 1.23, 38.14], [-0.62, 4.56, 37.65], [1.89, 3.79, 37.46], [1.0, 5.72, 35.83], [-2.41, 3.24, 35.7], [0.97, 3.13, 35.11], [-0.87, 1.77, 34.15], [0.86, 5.56, 33.19], [-1.71, 3.74, 32.6], [0.83, 2.98, 32.46], [-0.07, 4.89, 30.85], [2.46, 4.06, 30.67], [-0.13, 2.26, 30.27], [1.58, 6.03, 29.21], [-0.19, 4.63, 28.13], [-2.78, 2.98, 27.79], [-0.32, 2.09, 27.82], [-3.8, 4.84, 40.59], [-3.69, 7.47, 40.69], [-3.86, 2.25, 40.24], [-2.12, 6.05, 39.16], [-4.0, 4.67, 38.14], [-3.0, 8.0, 37.65], [-4.05, 2.07, 37.46], [-4.94, 4.0, 35.83], [-4.79, 6.68, 35.7], [-1.41, 6.57, 35.11], [-3.25, 5.21, 34.15], [-5.08, 3.85, 33.19], [-4.08, 7.17, 32.6], [-1.55, 6.41, 32.46], [-6.05, 3.21, 30.82], [-3.49, 2.45, 30.7], [-2.4, 5.82, 30.03], [-4.3, 4.48, 29.16], [-6.19, 3.24, 28.15], [-5.03, 6.35, 27.68], [-2.44, 5.86, 27.45]], "relaxed_positions_A": [[-7.13, 7.2, 7.65], [-5.35, 6.06, 7.31], [-5.35, 8.49, 7.37], [-5.35, 4.68, 8.91], [-7.13, 5.85, 9.16], [-7.13, 8.47, 9.21], [-7.13, 7.67, 11.14], [-5.35, 6.72, 11.13], [-5.35, 9.29, 10.97], [-5.35, 5.15, 12.81], [-7.13, 6.19, 12.81], [-7.13, 8.77, 12.81], [-7.13, 7.73, 14.6], [-5.35, 6.69, 14.6], [-5.35, 9.27, 14.6], [-5.35, 5.15, 16.38], [-7.13, 6.19, 16.38], [-7.13, 8.77, 16.38], [-7.13, 7.73, 18.16], [-5.35, 6.69, 18.16], [-5.35, 9.27, 18.16], [-5.35, 5.15, 19.94], [-7.13, 6.19, 19.94], [-7.13, 8.77, 19.94], [-7.12, 7.7, 21.66], [-5.34, 6.71, 21.68], [-5.37, 9.3, 21.74], [-5.34, 4.94, 23.64], [-7.06, 6.08, 23.56], [-7.11, 8.65, 23.5], [-7.07, 7.51, 25.15], [-5.33, 6.34, 25.45], [-5.27, 8.92, 25.38], [-3.56, 7.2, 7.65], [-1.78, 6.06, 7.31], [-5.35, 3.34, 7.37], [-1.78, 4.68, 8.91], [-3.56, 5.85, 9.16], [-3.57, 8.47, 9.21], [-3.56, 7.67, 11.14], [-1.78, 6.72, 11.13], [-5.35, 4.14, 10.97], [-1.78, 5.15, 12.81], [-3.56, 6.19, 12.81], [-7.13, 3.61, 12.81], [-3.56, 7.73, 14.6], [-1.78, 6.69, 14.6], [-5.35, 4.11, 14.6], [-1.78, 5.15, 16.38], [-3.56, 6.19, 16.38], [-7.13, 3.61, 16.38], [-3.56, 7.73, 18.16], [-1.78, 6.69, 18.16], [-5.35, 4.11, 18.16], [-1.78, 5.15, 19.94], [-3.56, 6.19, 19.94], [-7.13, 3.61, 19.94], [-3.58, 7.72, 21.66], [-1.82, 6.72, 21.62], [-5.39, 4.14, 21.73], [-1.82, 4.93, 23.69], [-3.56, 6.11, 23.57], [-7.18, 3.55, 23.48], [-3.53, 7.55, 25.14], [-1.83, 6.27, 25.47], [-5.36, 3.64, 25.23], [-0.0, 2.05, 7.65], [-8.91, 6.06, 7.31], [1.78, 3.34, 7.37], [-8.91, 4.68, 8.91], [0.0, 0.69, 9.16], [-0.0, 3.31, 9.21], [0.0, 2.52, 11.14], [-8.91, 6.72, 11.13], [1.78, 4.14, 10.97], [-8.91, 5.15, 12.81], [0.0, 1.04, 12.81], [0.0, 3.61, 12.81], [0.0, 2.58, 14.6], [-8.91, 6.69, 14.6], [1.78, 4.11, 14.6], [-8.91, 5.15, 16.38], [0.0, 1.04, 16.38], [0.0, 3.61, 16.38], [0.0, 2.58, 18.16], [-8.91, 6.69, 18.16], [1.78, 4.11, 18.16], [-8.91, 5.15, 19.94], [0.0, 1.04, 19.94], [0.0, 3.61, 19.94], [0.01, 2.58, 21.71], [-8.9, 6.7, 21.77], [1.77, 4.14, 21.75], [-8.9, 5.04, 23.66], [-0.07, 0.88, 23.54], [0.2, 3.48, 23.68], [-0.25, 2.19, 25.23], [-8.93, 6.59, 25.14], [2.4, 3.95, 25.65], [-3.56, 2.05, 7.65], [-1.78, 0.91, 7.31], [-1.78, 3.34, 7.37], [1.78, 4.68, 8.91], [0.0, 5.85, 9.16], [-3.57, 3.31, 9.21], [-3.56, 2.52, 11.14], [-1.78, 1.57, 11.13], [-1.78, 4.14, 10.97], [1.78, 5.15, 12.81], [0.0, 6.19, 12.81], [-3.56, 3.61, 12.81], [-3.56, 2.58, 14.6], [-1.78, 1.54, 14.6], [-1.78, 4.11, 14.6], [1.78, 5.15, 16.38], [0.0, 6.19, 16.38], [-3.56, 3.61, 16.38], [-3.56, 2.58, 18.16], [-1.78, 1.54, 18.16], [-1.78, 4.11, 18.16], [1.78, 5.15, 19.94], [0.0, 6.19, 19.94], [-3.56, 3.61, 19.94], [-3.58, 2.49, 21.64], [-1.78, 1.59, 21.65], [-1.66, 4.14, 21.79], [1.8, 4.86, 23.76], [-0.09, 6.06, 23.45], [-3.6, 3.55, 23.42], [-3.67, 2.32, 25.04], [-1.97, 1.13, 25.25], [-1.84, 3.59, 25.17], [-6.17, 8.28, 40.63], [-9.63, 5.76, 40.73], [-6.23, 5.68, 40.28], [-8.05, 4.33, 39.19], [-6.37, 8.1, 38.18], [-8.93, 6.28, 37.68], [-6.41, 5.51, 37.5], [-7.31, 7.44, 35.87], [-7.15, 10.11, 35.74], [-7.34, 4.85, 35.14], [-5.61, 8.64, 34.18], [-7.45, 7.28, 33.23], [-10.01, 5.46, 32.63], [-7.48, 4.7, 32.5], [-8.34, 6.59, 30.81], [-5.86, 5.9, 30.73], [-4.88, 9.18, 30.06], [-6.76, 7.8, 28.96], [-8.64, 6.41, 28.09], [3.01, 4.69, 27.57], [-5.1, 8.99, 27.41], [-1.42, 1.41, 40.63], [-1.31, 4.04, 40.73], [2.09, 3.97, 40.28], [0.27, 2.61, 39.19], [-1.62, 1.23, 38.18], [-0.62, 4.56, 37.68], [1.9, 3.79, 37.5], [1.01, 5.72, 35.87], [-2.4, 3.24, 35.74], [0.98, 3.13, 35.14], [-0.86, 1.77, 34.18], [0.86, 5.56, 33.23], [-1.7, 3.74, 32.63], [0.84, 2.98, 32.5], [-0.07, 4.9, 30.87], [2.48, 4.07, 30.7], [-0.11, 2.27, 30.28], [1.56, 6.01, 29.26], [-0.23, 4.61, 28.17], [-2.85, 2.89, 27.81], [-0.35, 2.06, 27.84], [-3.79, 4.84, 40.63], [-3.69, 7.47, 40.73], [-3.85, 2.25, 40.28], [-2.11, 6.05, 39.19], [-3.99, 4.67, 38.18], [-2.99, 8.0, 37.68], [-4.04, 2.07, 37.5], [-4.93, 4.0, 35.87], [-4.78, 6.68, 35.74], [-1.4, 6.57, 35.14], [-3.24, 5.21, 34.18], [-5.08, 3.85, 33.23], [-4.07, 7.17, 32.63], [-1.54, 6.41, 32.5], [-6.02, 3.23, 30.84], [-3.47, 2.45, 30.74], [-2.39, 5.83, 30.06], [-4.29, 4.46, 29.21], [-6.2, 3.26, 28.17], [-5.05, 6.31, 27.7], [-2.45, 5.89, 27.47]], "largest_force_eV_per_A": 0.066}, "run_times": ["structure search with the learned potential PET-MAD and D3 (195 atoms): 447 s on 16 vCPUs (AMD EPYC).", "r²SCAN+rVV10 potentials and edges of a bulk crystal in our DFT code (6 atoms): 4 s on 16 vCPUs (AMD EPYC).", "HSE06 band edges of a bulk crystal in our DFT code (6 atoms): 7 s on 16 vCPUs (AMD EPYC).", "r²SCAN+rVV10 relaxation of a slab in our DFT code, 3 runs (63 to 195 atoms): 94 to 1,320 s each on 16 vCPUs (AMD EPYC).", "r²SCAN+rVV10 single point of a slab in our DFT code (195 atoms): 460 s on 60 vCPUs (AMD EPYC).", "r²SCAN+rVV10 single point of a slab in our DFT code, 2 runs (63 to 132 atoms): 97 to 315 s each on 16 vCPUs (AMD EPYC)."]}